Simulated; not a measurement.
{"material": "amorphous Ge₂₇Se₇₃", "family": "chalcogenide glasses", "design": {"Ge": 27, "As": 0, "Sb": 0, "Si": 0, "Ga": 0, "chalcogens": {"Se": 100}}, "nominal_atomic_percent": {"Ge": 27, "Se": 73.0}, "method": "One small cell of this glass, which a learned potential quenched from the melt. r²SCAN-D3 in the DFT code relaxed the atoms without spin, in a cell whose volume the potential had set, and HSE06 was run on the result. A gap lies between a cell's highest filled and lowest empty levels at Γ. The gap without tail states leaves about four orbitals per hundred atoms out of each band. The formation energy is from the elements' crystals, with no correction. The quench is many orders of magnitude faster than any real melt's, and the glass has no hydrogen or pores, so a deposited film may be denser or lighter. This composition may crystallise or unmix when it is really melted. In tests r²SCAN-D3 lowered the potential's resting cells by 20 to 75 meV/atom, so the potential's structures are approximate.", "check_against_measurements": "None of these values has been checked against measurements.", "atoms_in_the_cell": {"Ge": 22, "Se": 59}, "shows_crystalline_order": false, "formation_energy_ev_per_atom": -0.129, "r2scan_gap_ev": 0.741, "r2scan_gap_without_tail_states_ev": 1.551, "hse06_gap_ev": 1.184, "hse06_gap_without_tail_states_ev": 2.081, "relaxation": {"converged": true, "steps": 21, "energy_change_ev": -1.753, "largest_force_left_ev_per_angstrom": 0.045}, "structure_from_the_learned_potential": {"cubic_cell_side_angstrom": 13.901, "positions_angstrom": {"Ge": [[4.833, 8.535, 5.554], [11.656, 3.829, 12.497], [13.673, 2.539, 5.287], [10.597, 0.841, 13.043], [7.416, 0.384, 3.802], [0.935, 5.256, 7.274], [3.597, 4.967, 0.222], [8.386, 3.268, 10.541], [10.166, 12.362, 2.645], [11.718, 13.425, 5.165], [7.205, 3.287, 7.687], [7.587, 3.609, 4.094], [5.33, 10.66, 13.045], [12.526, 13.69, 8.758], [0.484, 5.934, 12.61], [8.566, 12.15, 13.847], [3.028, 12.565, 12.116], [1.728, 0.344, 9.114], [8.126, 10.004, 7.061], [13.493, 11.648, 11.06], [6.272, 7.435, 0.221], [5.396, 12.153, 5.65]], "Se": [[0.086, 0.152, 5.401], [12.47, 6.791, 13.754], [10.768, 2.886, 0.552], [10.68, 13.793, 7.273], [12.473, 5.236, 7.602], [5.538, 5.507, 1.447], [0.802, 12.376, 12.977], [6.795, 8.773, 8.624], [13.758, 1.776, 9.164], [10.653, 9.558, 11.696], [3.778, 12.191, 7.398], [0.128, 3.597, 12.469], [6.447, 7.432, 11.884], [0.779, 6.796, 10.385], [7.794, 11.969, 2.28], [8.422, 9.01, 4.916], [7.077, 1.65, 9.402], [11.754, 3.312, 6.488], [10.67, 2.444, 10.746], [3.883, 10.573, 11.124], [12.966, 9.335, 11.203], [8.177, 0.383, 12.956], [11.179, 11.206, 4.442], [8.392, 7.872, 1.324], [10.962, 6.049, 12.096], [10.9, 11.783, 0.45], [9.698, 8.486, 9.83], [4.854, 10.415, 4.121], [10.286, 9.95, 8.097], [9.292, 5.263, 3.751], [5.362, 4.367, 4.622], [8.419, 2.261, 5.886], [4.796, 9.184, 0.911], [0.599, 12.054, 8.822], [3.079, 7.02, 4.909], [5.613, 2.541, 12.688], [10.762, 0.695, 3.293], [7.55, 3.886, 12.68], [2.255, 6.886, 13.867], [7.63, 10.485, 12.424], [13.166, 3.096, 3.018], [3.102, 0.562, 7.194], [7.337, 2.234, 2.202], [1.45, 7.479, 6.528], [6.833, 7.282, 5.161], [4.596, 9.188, 7.844], [2.58, 3.278, 1.582], [1.814, 3.477, 5.997], [4.656, 12.792, 13.847], [1.965, 4.996, 9.413], [7.54, 12.286, 6.704], [3.212, 0.701, 10.912], [5.048, 0.196, 4.367], [5.05, 3.914, 6.916], [9.088, 5.644, 1.45], [8.33, 5.001, 8.906], [3.979, 4.076, 11.957], [0.977, 4.646, 2.599], [11.463, 12.834, 10.708]]}}, "structure_relaxed_by_dft": {"cubic_cell_side_angstrom": 13.901, "positions_angstrom": {"Ge": [[4.934, 8.433, 5.858], [11.646, 3.826, 12.254], [13.641, 2.792, 5.474], [10.73, 0.764, 12.937], [7.576, 0.236, 4.093], [0.924, 5.501, 7.378], [3.28, 4.866, 0.088], [8.364, 3.25, 10.534], [10.201, 12.348, 2.504], [11.961, 13.581, 4.823], [7.351, 3.303, 7.646], [7.51, 3.533, 3.971], [4.929, 10.549, 13.531], [12.628, 13.602, 8.618], [0.313, 6.188, 12.206], [8.322, 12.128, 13.875], [2.705, 12.387, 12.427], [1.856, 0.159, 9.274], [8.526, 9.836, 6.853], [13.244, 11.765, 11.132], [5.923, 7.392, 0.188], [5.529, 12.091, 6.057]], "Se": [[0.265, 0.448, 5.127], [12.249, 6.759, 13.461], [11.131, 2.901, 0.394], [10.926, 13.856, 6.973], [12.459, 5.39, 7.695], [5.222, 5.392, 1.325], [0.39, 12.919, 12.889], [7.51, 8.449, 8.514], [13.892, 1.605, 9.208], [10.568, 9.34, 11.13], [4.417, 12.404, 8.14], [0.082, 3.898, 11.704], [5.546, 7.648, 11.862], [0.691, 7.483, 10.192], [7.83, 12.016, 2.404], [8.191, 9.12, 4.63], [7.087, 1.658, 9.338], [11.899, 3.174, 7.082], [10.603, 2.257, 10.703], [3.369, 10.188, 11.766], [12.767, 9.563, 11.898], [8.253, 0.4, 13.037], [11.549, 11.316, 4.184], [8.197, 7.756, 0.961], [10.708, 5.979, 11.881], [10.653, 11.517, 0.345], [10.794, 8.215, 9.084], [4.536, 10.447, 4.695], [10.886, 9.801, 7.369], [9.195, 5.176, 3.577], [5.373, 4.438, 4.706], [8.619, 2.5, 5.827], [4.737, 9.081, 1.424], [0.587, 11.915, 8.943], [3.268, 6.848, 5.168], [5.588, 2.545, 12.69], [10.793, 0.717, 3.048], [7.489, 3.899, 12.647], [2.03, 6.856, 13.686], [7.172, 10.418, 12.656], [13.114, 4.054, 3.498], [3.213, 0.429, 7.399], [7.246, 1.956, 2.297], [1.082, 7.352, 5.869], [6.813, 7.231, 4.963], [5.298, 9.129, 8.146], [2.185, 3.225, 1.408], [1.785, 3.502, 6.429], [4.129, 12.694, 0.392], [2.269, 5.972, 9.288], [7.794, 12.089, 6.87], [3.403, 0.254, 11.018], [5.205, 0.077, 4.696], [5.152, 3.686, 6.929], [9.134, 5.643, 1.279], [8.543, 4.961, 8.89], [3.873, 3.91, 11.882], [1.338, 4.795, 2.99], [11.244, 12.726, 10.326]]}}, "run_times": ["a learned potential's quench at 0.5 K/ps in LAMMPS, 4 melts to a run, 4 runs (400 atoms): 6,623 to 6,676 s each on 4 vCPUs (AMD EPYC).", "a learned potential's quench of 6 small cells in LAMMPS (81 atoms): 194 s on 4 vCPUs (AMD EPYC).", "r²SCAN-D3 relaxation, 6 runs (79 to 81 atoms): 305 to 1,055 s each on 16 vCPUs (Intel Xeon).", "r²SCAN-D3 single point, 6 runs (79 to 81 atoms): 25 to 58 s each on 16 vCPUs (Intel Xeon).", "HSE06 single point, 6 runs (79 to 81 atoms): 288 to 907 s each on 16 vCPUs (Intel Xeon)."]}